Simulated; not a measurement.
{"formula": "SrLa4Al5", "space_group": "P4/mmm", "property": "plasma frequency and Fermi velocity", "method": {"name": "r²SCAN", "program": "The DFT code and BoltzTraP2 26.3.1", "known_error": "In our tests on 28 metals, its plasma frequencies missed the measured ones by 13% in the median and were mostly too high, most of all in the magnets Fe and FeSn, at 1.7 and 2.6 times the measured."}, "notes": ["BoltzTraP2 interpolated the bands from 507 irreducible k-points. The sums over the Fermi surface are at 300 K, without spin–orbit coupling. The plasma frequency is Drude's, unscreened. All electrons are taken to have one mean free path λ, which isn't calculated. Correlations that make electrons heavier are left out."], "values": {"plasma_frequency_eV": 3.0, "rms_fermi_velocity_1e5_m_per_s": 4.52, "resistivity_times_mean_free_path_1e-16_ohm_m2": 30.2, "lowest_plasma_frequency_eV": 2.53, "highest_plasma_frequency_eV": 3.21, "resistivity_times_mean_free_path_along_best_axis_1e-16_ohm_m2": 25.5, "resistivity_times_mean_free_path_along_worst_axis_1e-16_ohm_m2": 47.4}, "structure": {"cell": {"a": 3.837, "c": 19.248}, "sites": [["Sr", "1a", 0, 0, 0], ["La", "2g", 0, 0, 0.2036], ["La", "2g", 0, 0, 0.4019], ["Al", "1d", 0.5, 0.5, 0.5], ["Al", "2h", 0.5, 0.5, 0.1081], ["Al", "2h", 0.5, 0.5, 0.3039]], "relaxed_in": "r²SCAN", "starting_structure": "a guess, made by putting other elements into a known structure and scaling its cell"}, "ground_state": {"method": "r²SCAN", "program": "dft", "energy_above_hull_meV_per_atom": 127, "magnetic_order": "none"}, "notes_on_the_results": {"notes": ["The plasma frequency is 3.21 eV in the ab plane and 2.53 along c, with a root mean square of 3.00. On their own k-mesh, these sums have 0.48 states per eV and atom at the Fermi level.", "The resistivity times λ is 25.5 × 10⁻¹⁶ Ω m² in the ab plane and 47.4 along c, with a harmonic mean of 30.2."]}, "run_times": {"this_property": ["r²SCAN single point with band energies (10 atoms, 162 k-points, bands at 44 k-points): 18 s on 4 vCPUs (AMD EPYC).", "r²SCAN single point with band energies, 6 runs (10 atoms, 162 k-points): from 10 s (bands at 98 k-points) to 30 s (bands at 320 k-points) on 16 vCPUs (AMD EPYC), summing to 2.1 min.", "BoltzTraP2, band interpolation and Boltzmann transport, 4 runs (10 atoms, 9 bands): from 4 s (44 irreducible k-points) to 8 s (507 irreducible k-points) on 4 vCPUs (AMD EPYC), summing to 24 s.", "Together these used 36 vCPU-minutes."]}}